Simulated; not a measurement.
{"series": "Adsorption of the disubstituted silanes, SiH2X2, on Si(100)-(2×1), with one H on each dimer atom", "what_changes": "the group X", "about": "These values are gathered from the members' own records, and the series may have further members that aren't given here. A pair of members is compared in the methods that have both. The methods disagree on it if two put it in opposite orders, each by more than any stated margin, and it's otherwise too close to tell if one is within that margin. Signs are counted likewise. A percentage is null where the mean size is within the margin. Agreement between methods doesn't show that they're right.", "quantities": [{"quantity": "adsorption energy, in eV", "methods_and_checks": ["Plane-wave PAW DFT, with one adsorbate in a periodic slab's cell. A learned potential proposed the poses, r²SCAN+rVV10 relaxed the best, and the other functionals took its lowest structure, which they relaxed again on metals and left as it was elsewhere, so another form may be lower in them. Each value is for the lowest structure found in which the adsorbate stays whole, counted from the clean slab and the free adsorbate, and is negative for binding. A member that reacted in every start, or in effect in its lowest structure, is missing. Reactions weren't searched for and no barrier was calculated, so a member with no remark on a lower product may be only metastable too. Members can also differ in their cell, as each one's coverage shows, and unlike surfaces in their slab's thickness and in how fully they're ended."], "members": [{"member": "SiH2I2", "note": "0.8 per nm²; no bond to the surface; its class is unchecked against measurements", "r²SCAN+rVV10": -0.37, "rev-vdW-DF2": -0.38, "RPBE-D3": -0.38, "HSE06-D3": -0.62, "ωB97M-V": -0.5}, {"member": "SiH2(NMe2)2", "note": "0.8 per nm²; no bond to the surface; its class is unchecked against measurements", "r²SCAN+rVV10": -0.49, "rev-vdW-DF2": -0.48, "RPBE-D3": -0.45, "HSE06-D3": -0.64, "ωB97M-V": -0.65}, {"member": "SiH2(NEt2)2", "note": "0.4 per nm²; no bond to the surface; its class is unchecked against measurements", "r²SCAN+rVV10": -0.57, "rev-vdW-DF2": -0.59, "RPBE-D3": -0.52, "HSE06-D3": -0.76, "ωB97M-V": -0.75}, {"member": "SiH2(NHtBu)2", "note": "0.4 per nm²; no bond to the surface; its class is unchecked against measurements", "r²SCAN+rVV10": -0.5, "rev-vdW-DF2": -0.51, "RPBE-D3": -0.48, "HSE06-D3": -0.66, "ωB97M-V": -0.64}], "agreement": {"margin": 0.05, "all methods": {"on_each_member's_sign": {"agree": 4, "disagree": 0}, "on_each_pair's_order": {"agree": 2, "disagree": 0, "too_close_to_tell": 4}}, "rev-vdW-DF2 against r²SCAN+rVV10": {"on_each_member's_sign": {"agree": 4, "disagree": 0}, "on_each_pair's_order": {"agree": 5, "disagree": 0, "too_close_to_tell": 1}, "mean_difference": -0.0075, "mean_absolute_difference_as_percent_of_the_mean_size": 2.6, "mean_absolute_difference_in_changes_between_members_as_percent_of_their_mean_size": 14.8}, "RPBE-D3 against r²SCAN+rVV10": {"on_each_member's_sign": {"agree": 4, "disagree": 0}, "on_each_pair's_order": {"agree": 4, "disagree": 0, "too_close_to_tell": 2}, "mean_difference": 0.025, "mean_absolute_difference_as_percent_of_the_mean_size": 6.2, "mean_absolute_difference_in_changes_between_members_as_percent_of_their_mean_size": 32.8}, "HSE06-D3 against r²SCAN+rVV10": {"on_each_member's_sign": {"agree": 4, "disagree": 0}, "on_each_pair's_order": {"agree": 3, "disagree": 0, "too_close_to_tell": 3}, "mean_difference": -0.188, "mean_absolute_difference_as_percent_of_the_mean_size": 38.9, "mean_absolute_difference_in_changes_between_members_as_percent_of_their_mean_size": 54.1}, "ωB97M-V against r²SCAN+rVV10": {"on_each_member's_sign": {"agree": 4, "disagree": 0}, "on_each_pair's_order": {"agree": 5, "disagree": 0, "too_close_to_tell": 1}, "mean_difference": -0.153, "mean_absolute_difference_as_percent_of_the_mean_size": 31.6, "mean_absolute_difference_in_changes_between_members_as_percent_of_their_mean_size": 27.9}}}]}